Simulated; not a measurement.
{"formula": "LaIr6Ge6", "space_group": "P6/mmm", "property": "orbital make-up of the electronic states", "method": {"name": "r²SCAN, with Löwdin's projections of the states", "program": "our DFT code", "known_error": "In our tests on 61 crystals, our DFT code and VASP agreed within 0.05 eV on a centre and 1 point on a share nine times in ten, but another choice of orbitals often changes a share by 10 to 60% of itself, and typically moves a centre by 0.1 eV, or by 0.3 for an early metal's d and 0.7 for a metal's p."}, "notes": ["Our DFT code projects the states on free atoms' orbitals, made orthogonal by Löwdin's method, and our own script averages over energy, so counts and shares are approximate.", "A shell's centre is the mean energy of the middle 80% of its filled states, over all its element's atoms, and its marks are the means around their 10% and 90% points. Its count includes its share of the bonds, so a formally empty shell has one too.", "Energies are from the Fermi level, and states are counted down to −12 eV, or −17 for La 5d, Ge 4s and Ge 4p. A shell may have gaps between its marks, so its centre is a mean and needn't be a level. Weight in a distant band can pull a mark far out, and the centre too.", "Densities of states are of both spins, and are converged to about 5%, except beside narrow peaks and in dips. Those at the Fermi level are averaged over about 0.1 eV, so beside a steep edge they take in its tail.", "The rest of the states lies in shells that aren't named, such as most elements' outer s, or in no orbital, as between the atoms. Most metals' empty p shells aren't projected on, so their neighbours' counts and shares take in part of that weight.", "The d shell of La is wide enough to take in part of the neighbours' states, so its weight in the filled states and at the Fermi level can be too high.", "The f shell of La is empty in the free atom, so its count is mixed in from other states, and its weight in the filled states and at the Fermi level depends much on the projection.", "These states are calculated without spin–orbit coupling, which would split Ir 5d."], "values": {"filled_shells": {"La 5d": {"electrons_per_atom": 2.5, "centre_eV": -3.7, "lower_mark_eV": -9.4, "upper_mark_eV": -0.5}, "La 4f": {"electrons_per_atom": 0.2, "centre_eV": -2.36, "lower_mark_eV": -6.0, "upper_mark_eV": -0.5}, "Ir 5d": {"electrons_per_atom": 8.1, "centre_eV": -3.19, "lower_mark_eV": -6.1, "upper_mark_eV": -1.0}, "Ge 4s": {"electrons_per_atom": 1.4, "centre_eV": -9.45, "lower_mark_eV": -11.6, "upper_mark_eV": -3.9}, "Ge 4p": {"electrons_per_atom": 2.6, "centre_eV": -4.45, "lower_mark_eV": -8.2, "upper_mark_eV": -1.3}}, "states_at_the_fermi_level_per_eV_per_atom": 0.24, "mean_states_per_eV_per_atom_in_ranges_from_the_fermi_level": {"−1.5 to 0 eV": 0.72, "−0.3 to 0 eV": 0.32, "0 to 0.3 eV": 0.26, "0 to 1.5 eV": 0.43}, "shares_at_the_fermi_level_percent": {"Ir 5d": 46, "Ge 4p": 27, "La 5d": 12, "Ge 4s": 7, "La 4f": 1, "the rest": 7}, "states_at_the_fermi_level_per_eV_per_atom_of_its_element": {"La 5d": 0.36, "La 4f": 0.034, "Ir 5d": 0.24, "Ge 4s": 0.035, "Ge 4p": 0.14}}, "structure": {"cell": {"a": 5.56, "c": 7.959}, "sites": [["La", "1a", 0, 0, 0], ["Ir", "6i", 0.5, 0, 0.2544], ["Ge", "2c", "1/3", "2/3", 0], ["Ge", "2d", "1/3", "2/3", 0.5], ["Ge", "2e", 0, 0, 0.3472]], "relaxed_in": "r²SCAN", "starting_structure": "a guess, made by putting other elements into a known structure and scaling its cell"}, "ground_state": {"method": "r²SCAN", "program": "our DFT code", "energy_above_hull_meV_per_atom": 203, "magnetic_order": "none"}, "notes_on_the_results": {"notes": ["Within 1.5 eV of the Fermi level the density of states, per eV and atom and averaged over about 0.1 eV, is highest (1.16) at −1.45 eV. Within 1.5 eV of the Fermi level it is lowest (0.24) at +0.50 eV.", "The remaining notes are on the crystal's structure and ground state.", "Spin–orbit coupling takes the ground state's density of states at the Fermi level from 0.24 to 0.30 per eV per atom."]}, "run_times": {"this_property": ["Our DFT code, r²SCAN single point with density of states (13 atoms, 320 k-points, 1,764-point k-mesh for the density of states): 22 s on 16 vCPUs (AMD EPYC)."]}}